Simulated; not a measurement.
{"formula": "Ba3AgPdO6", "space_group": "R-3c", "property": "phonon spectrum", "method": {"name": "harmonic phonons by finite displacements in r²SCAN", "program": "Our DFT code for the forces and phonopy 4.13 for the interpolation, with our own scripts for the force constants and sums", "known_error": "In our tests of r²SCAN, 11 of 136 crystals with a measured structure had an imaginary mode, and in 7 crystals whose lowest mode was at 20i to 73i cm⁻¹, VASP's lay within 9 cm⁻¹ of it."}, "notes": ["The force constants are from frozen waves at 4 distinct wavevectors, on a superlattice that is at least 14 Å across.", "The electrons are smeared by 0.15 eV, which weakens any anomaly that comes from the Fermi surface.", "The zone's boundary is listed only where a wave doubles the cell.", "The k-points can move a metal's low modes far: in our tests a denser mesh raised one by half in one metal, and made a large imaginary one real in another.", "The spectrum is that of this magnetic state, and weak moments that the real metal lacks could hide an instability.", "The dispersion's lines are in the reciprocal axes of the conventional cell, and run from Γ up to the wave that doubles the primitive cell. A point with * is interpolated, which is least sure for the lowest branches, and can make a real mode imaginary.", "A negative frequency is an imaginary one.", "Wavevectors q are in the reciprocal axes of the conventional cell.", "The remaining notes are on the crystal's structure and ground state.", "Without a U, r²SCAN can turn an insulating oxide or halide with moments into a metal.", "r²SCAN can give a metal moments that are too large, or that the real one lacks, and can choose the wrong order."], "caution": "Some of these results are doubtful; see the notes after them.", "values": {"has_imaginary_modes": true, "most_imaginary_frequency_cm-1": -169, "most_imaginary_at": "q = (0, 1/2, 1)", "highest_frequency_cm-1": 545, "optical_frequencies_at_gamma_cm-1": [-154, -154, -117, -117, 84, 84, 87, 89, 91, 91, 91, 96, 107, 109, 109, 124, 124, 127, 135, 135, 142, 142, 142, 142, 161, 165, 165, 169, 199, 200, 200, 207, 216, 269, 269, 280, 295, 295, 295, 323, 323, 332, 332, 343, 343, 346, 346, 366, 368, 372, 372, 471, 475, 475, 483, 483, 485, 491, 496, 496, 507, 507, 536], "frequencies_at_zone_boundary_cm-1": {"q = (0, 1/2, 1)": [-169, -116, -100, -85, 63, 64, 65, 72, 78, 84, 85, 88, 93, 97, 102, 109, 111, 115, 119, 119, 120, 126, 138, 141, 151, 157, 157, 159, 162, 169, 172, 182, 193, 207, 208, 208, 253, 265, 283, 295, 296, 298, 301, 305, 312, 324, 339, 342, 357, 357, 359, 366, 368, 378, 473, 476, 478, 478, 479, 485, 498, 498, 504, 512, 519, 545], "q = (1/2, 0, 1/2)": [-127, -127, -119, -119, 57, 57, 61, 61, 85, 85, 88, 88, 97, 97, 106, 106, 113, 113, 116, 116, 126, 126, 134, 134, 146, 146, 152, 152, 170, 170, 180, 180, 194, 194, 205, 205, 280, 280, 283, 283, 289, 289, 316, 316, 328, 328, 334, 334, 358, 358, 366, 366, 374, 374, 473, 473, 483, 483, 488, 488, 489, 489, 501, 501, 533, 533], "q = (0, 0, 3/2)": [-103, -103, -103, -103, 78, 78, 78, 78, 78, 78, 101, 101, 101, 101, 105, 105, 116, 116, 116, 116, 119, 119, 144, 144, 154, 154, 154, 154, 174, 174, 174, 174, 195, 195, 197, 197, 284, 284, 284, 284, 294, 294, 310, 310, 325, 325, 325, 325, 360, 360, 363, 363, 363, 363, 475, 475, 475, 475, 492, 492, 502, 502, 523, 523, 523, 523]}, "dispersion_cm-1": {"(ζ, 0, 0)": {"ζ = 0": [-154, -154, -117, -117, 0, 0, 0, 84, 84, 87, 89, 91, 91, 91, 96, 107, 109, 109, 124, 124, 127, 135, 135, 142, 142, 142, 142, 161, 165, 165, 169, 199, 200, 200, 207, 216, 269, 269, 280, 295, 295, 295, 323, 323, 332, 332, 343, 343, 346, 346, 366, 368, 372, 372, 471, 475, 475, 483, 483, 485, 491, 496, 496, 507, 507, 536], "ζ = 3/4*": [-151, -129, -100, -91, 62, 66, 71, 73, 80, 82, 86, 90, 91, 100, 104, 109, 111, 115, 118, 118, 125, 127, 135, 140, 147, 152, 155, 158, 159, 166, 170, 185, 195, 195, 207, 208, 260, 263, 285, 292, 296, 299, 305, 306, 320, 325, 333, 340, 351, 358, 360, 367, 369, 380, 472, 476, 477, 479, 481, 484, 499, 503, 509, 514, 516, 541], "ζ = 3/2": [-169, -116, -100, -85, 63, 64, 65, 72, 78, 84, 85, 88, 93, 97, 102, 109, 111, 115, 119, 119, 120, 126, 138, 141, 151, 157, 157, 159, 162, 169, 172, 182, 193, 207, 208, 208, 253, 265, 283, 295, 296, 298, 301, 305, 312, 324, 339, 342, 357, 357, 359, 366, 368, 378, 473, 476, 478, 478, 479, 485, 498, 498, 504, 512, 519, 545]}, "(ζ, ζ, 0)": {"ζ = 0": [-154, -154, -117, -117, 0, 0, 0, 84, 84, 87, 89, 91, 91, 91, 96, 107, 109, 109, 124, 124, 127, 135, 135, 142, 142, 142, 142, 161, 165, 165, 169, 199, 200, 200, 207, 216, 269, 269, 280, 295, 295, 295, 323, 323, 332, 332, 343, 343, 346, 346, 366, 368, 372, 372, 471, 475, 475, 483, 483, 485, 491, 496, 496, 507, 507, 536], "ζ = 1/3*": [-163, -122, -104, -94, 50, 58, 68, 74, 80, 85, 86, 90, 92, 95, 104, 106, 107, 111, 121, 122, 127, 130, 132, 139, 146, 150, 158, 158, 161, 165, 173, 180, 197, 205, 205, 208, 258, 269, 288, 292, 298, 299, 306, 312, 321, 322, 336, 337, 353, 357, 364, 365, 370, 378, 472, 476, 478, 480, 481, 485, 496, 497, 506, 506, 516, 544], "ζ = 1/2": [-169, -116, -100, -85, 63, 64, 65, 72, 78, 84, 85, 88, 93, 97, 102, 109, 111, 115, 119, 119, 120, 126, 138, 141, 151, 157, 157, 159, 162, 169, 172, 182, 193, 207, 208, 208, 253, 265, 283, 295, 296, 298, 301, 305, 312, 324, 339, 342, 357, 357, 359, 366, 368, 378, 473, 476, 478, 478, 479, 485, 498, 498, 504, 512, 519, 545]}, "(0, 0, ζ)": {"ζ = 0": [-154, -154, -117, -117, 0, 0, 0, 84, 84, 87, 89, 91, 91, 91, 96, 107, 109, 109, 124, 124, 127, 135, 135, 142, 142, 142, 142, 161, 165, 165, 169, 199, 200, 200, 207, 216, 269, 269, 280, 295, 295, 295, 323, 323, 332, 332, 343, 343, 346, 346, 366, 368, 372, 372, 471, 475, 475, 483, 483, 485, 491, 496, 496, 507, 507, 536], "ζ = 3/4*": [-138, -138, -108, -108, 51, 51, 75, 75, 75, 84, 88, 90, 90, 95, 105, 107, 107, 113, 122, 122, 129, 129, 134, 140, 144, 144, 149, 149, 168, 168, 177, 190, 190, 191, 204, 212, 266, 266, 281, 285, 292, 292, 300, 314, 326, 326, 342, 342, 356, 356, 357, 370, 370, 381, 474, 474, 476, 481, 481, 483, 496, 496, 502, 523, 527, 527], "ζ = 3/2": [-103, -103, -103, -103, 78, 78, 78, 78, 78, 78, 101, 101, 101, 101, 105, 105, 116, 116, 116, 116, 119, 119, 144, 144, 154, 154, 154, 154, 174, 174, 174, 174, 195, 195, 197, 197, 284, 284, 284, 284, 294, 294, 310, 310, 325, 325, 325, 325, 360, 360, 363, 363, 363, 363, 475, 475, 475, 475, 492, 492, 502, 502, 523, 523, 523, 523]}}, "density_of_states": {"bin_width_cm-1": 40, "percent_of_modes": [0, 6, 17, 13, 9, 4, 3, 9, 9, 6, 0, 5, 11, 3], "percent_imaginary": 6.1}, "mean_frequency_cm-1": null, "zero_point_energy_meV_per_atom": null, "vibrational_entropy_J_per_K_mol_atoms": null, "isochoric_heat_capacity_J_per_K_mol_atoms": null}, "structure": {"cell": {"a": 10.071, "c": 12.023}, "sites": [["Ag", "6a", 0, 0, 0.25], ["Ba", "18e", 0.3585, 0, 0.25], ["Pd", "6b", 0, 0, 0], ["O", "36f", 0.0156, 0.1673, 0.3984]], "relaxed_in": "r²SCAN", "starting_structure": "a guess, made by putting other elements into another crystal's structure, and relaxing or resizing it with learned potentials"}, "ground_state": {"method": "r²SCAN", "program": "our DFT code", "energy_above_hull_meV_per_atom": 13, "magnetic_order": "ferromagnetic", "kind_of_order_is_decided_in_this_method": false}, "notes_on_the_results": {"notes": ["The imaginary modes weren't calculated again with more k-points, although too few can make one where the bands are steep.", "There are imaginary modes at 4 of the 4 wavevectors that were calculated. The lowest calculated mode is 169i cm⁻¹ at q = (0, 1/2, 1). It has 57% of its kinetic energy on Ag, 30% on O and 11% on Pd, and moves the atoms mostly perpendicular to c. So in r²SCAN the crystal would distort at 0 K, but that functional can invent such a mode in a magnetic metal. In our test it gave a stable ferromagnet (hcp Co) a mode of about 250i cm⁻¹ in two codes, where PBEsol has a real one at 266 cm⁻¹.", "The sums over the modes don't count as values, since they need every mode to be real. With every imaginary mode, which is 6.1% of all, taken as a real one of the same size, the sums over the zone give a mean frequency of 248 cm⁻¹, a zero-point energy of 46.0 meV per atom, and at 298 K an entropy of 27.3 and a heat capacity of 21.6 J/(K·mol of atoms). The lowest gap in the spectrum runs from 216 to 253 cm⁻¹.", "It's calculated as a metal, without LO–TO splitting, so if the real crystal has a gap, the top of each band of modes may be too low.", "The forces are those of its calculated ferromagnetic order at 0 K.", "The remaining notes are on the crystal's structure and ground state.", "The magnetic order is undecided, since the lowest states are too close to rank with confidence.", "The Ag ions lie on a symmetry axis and, by a rough count from the net moment, may have their d level partly filled. Uniform strains that split it led to no clearly lower state, but no run started from a Jahn–Teller distortion that alternates from ion to ion. So r²SCAN could have missed a gap that needs such a distortion, or an order of the orbitals or charges.", "The ground state's Fermi level lies about 0.3 eV below a gap of about 1.5 eV, with 2 holes between them for every 22 atoms."]}, "run_times": {"this_property": ["Our DFT code, r²SCAN single point, 57 runs (spin-polarised): from 20 s (22 atoms, 128 k-points) to 3.3 min (44 atoms, 4×4×4 k-mesh) on 16 vCPUs (AMD EPYC), summing to 98 min.", "phonopy, phonon spectrum and thermal properties from given force constants (22 atoms): 3 s on 4 vCPUs (AMD EPYC).", "phonopy, phonon density of states from given force constants (22 atoms): 2 s on 4 vCPUs (AMD EPYC).", "phonopy, phonon dispersion from given force constants (22 atoms): 2 s on 4 vCPUs (AMD EPYC).", "Together these used 26 vCPU-hours."]}}